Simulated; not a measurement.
{"material": "P6₃/mmc AuSn(10-10) on P-4m2 InGaAs₂(112) [zincblende (110)]", "family": "metals on semiconductors and insulators", "design": {"substrate": "InGaAs2", "film": "AuSn", "fit": 1}, "method": "One abrupt interface between two stoichiometric slabs in vacuum, at 0 K, with the film strained to the substrate. Indices are on the axes of each space group's standard setting. Each crystal was relaxed beforehand in r²SCAN+rVV10 in VASP. The learned potential PET-MAD ranked its faces and endings, and with D3 chose the arrangement, and but for magnetic metals and some other magnets set the film's thinning and inner displacements and each slab's far face, which DFT holds as they are. r²SCAN+rVV10 in our DFT code (PAW, 480 eV, dipole correction) relaxed up to 6 Å on each side of the interface, and the same atoms of each slab alone, for up to three pairs of endings. The values are those of the pair with the highest work of separation less the cost of its two cuts, which is the potential's less what the bare slabs gain in DFT. Band edges are those of the unstrained bulk crystals in HSE06, plus any spin–orbit shift from r²SCAN in VASP, lined up by the atoms' potentials in each slab's middle, and followed to the interface along any field there.", "check_against_measurements": {"summary": "The barriers were compared with published measurements on 249 pairs, whatever face was measured and with a pair's two barriers related by its measured gap, and were 0.45 eV off for electrons and 0.53 for holes (root mean square), with the largest misses on wide gaps. Their differences between two substrates under one metal beat predicting none, though for electrons only narrowly without the gaps of over 5 eV, but those between two metals on one substrate didn't: they were 0.44 eV off against 0.38, though 70% of those measured at 0.2 eV or more had the right sign. The works were compared with those of 62 pairs, mostly from liquid drops on ceramics or glass and then raised by 28% (the median by which the solid metals' calculated surface energies exceed their liquids' measured surface tensions), and were 0.76 J/m² too high on average, most of all on nitrides, SiC and diamond, and their differences were worse than predicting none (1.04 against 0.54 J/m²). The dipole is unchecked. Where two metals' barriers were calculated to differ by 0.65 eV or more, the measured difference was typically a third of that, so a ranking of metals is the calculation's, and may not hold in real contacts. The 25 electron barriers that were calculated at 0.6 eV or less, with 1.5 eV or more for holes, were 0.5 eV too low on average. About a fifth of the library was added after this comparison: most of its magnets, ordered alloys and semimetals, every crystal of over 24 atoms, and those with Pr, Nd or a noble gas. Eleven electron barriers with those metals, seven of them Cr's, were then 0.77 eV off, or 0.43 without Cr on BN, which was 2.2 eV too low. Three more were stopped unfinished.", "properties": {"electron barrier": {"bar": "missed, with an error in a change of substrate of 0.63 eV, against a bar of 0.40 and 1.31 for predicting no change", "least_change_taken_as_resolved": "0.65 eV"}, "hole barrier": {"bar": "missed, with an error in a change of substrate of 0.80 eV, against a bar of 0.40 and 1.71 for predicting no change", "least_change_taken_as_resolved": "0.8 eV"}}, "failed": {"a barrier's change between two metals on one substrate": "an error of 0.44 eV, against a bar of 0.40 and 0.38 for predicting no change", "work of separation": "an error in a change of 1.04 J/m², against a bar of 0.45 and 0.54 for predicting no change"}}, "known_limit": "Against measurements of liquid metals on crystals with a gap, this method's works of separation did worse than predicting no change. They are those of ideal, clean faces, and can be many times the measured ones, above all on diamond, SiC and nitrides.", "warnings": ["InGaAs₂ is a small ordered cell, which stands for a crystal whose mixed atoms are usually disordered. Its gap and band edges may differ from a random one's by a few tenths of an eV.", "Nothing tests how far the two crystals would react in time, or whether this interface could be grown. Other faces, endings or oxygen contents can give very different values."], "caution": "Some of these results are doubtful; see the notes after them.", "substrate": {"formula": "InGaAs2", "space_group": "P-4m2", "lattice_lengths_A": [4.129, 4.129, 5.929], "face": "(112)", "cells_in_the_ending": 1, "outer_planes_before_relaxing": "InGaAs₂, InGaAs₂ at 2.2 Å", "on_the_relaxed_bare_face": "each element's outermost atom lies at a depth of 0.0 Å for As, 0.7 Å for In and 0.8 Å for Ga", "hse06_gap_eV": 0.56, "r2scan_rvv10_gap_without_spin_orbit_coupling_eV": 0.33, "spin_orbit_coupling_included": true, "bare_ionisation_energy_eV": 5.05, "bare_electron_affinity_eV": 4.49}, "film": {"formula": "AuSn", "space_group": "P6_3/mmc", "lattice_lengths_A": [4.334, 4.334, 5.586], "face": "(10-10)", "cells_in_the_ending": 1, "outer_planes_before_relaxing": "Sn, Au₂ at 1.3 Å, Sn at 2.5 Å", "on_the_relaxed_bare_face": "each element's outermost atom lies at a depth of 0.0 Å for Sn and 1.2 Å for Au", "note": "The lattice lengths are the unstrained crystal's, and the bare levels the strained film's.", "bare_work_function_eV": 4.42}, "fit": "2 cells of AuSn(10-10) on 1 of InGaAs₂(112), with [0001] along [1-10], in 48.6 Å² and 76 atoms; the film is strained by +4.5% and −4.0% in the plane and +0.4% along its normal", "values": {"electron_barrier_eV": 0.16, "hole_barrier_eV": 0.4, "work_of_separation_J_per_m2": 1.16, "shortest_distance_across_A": 2.55, "interface_dipole_eV": -0.23}, "standard_errors": {"electron_barrier_eV": 0.2, "hole_barrier_eV": 0.2, "interface_dipole_eV": 0.2}, "definitions": {"electron_barrier_eV": "The substrate's conduction edge less the Fermi level.", "hole_barrier_eV": "The Fermi level less the substrate's valence edge.", "work_of_separation_J_per_m2": "The energy to part the interface into two relaxed slabs, with the film still strained.", "shortest_distance_across_A": "The shortest distance between an atom of the substrate and one of the film.", "interface_dipole_eV": "How far joining raises the film's levels against the substrate's, from where a common vacuum level puts them.", "standard_errors": "Rough allowances for tied endings, a field in a slab, charge in r²SCAN's bands or a semimetal's gap on the k-mesh. They aren't statistical, and leave out the method's own error."}, "search": ["the learned potential PET-MAD, with D3's dispersion, relaxed 32 placings, and has a work of separation of 1.26 J/m² for this one", "InGaAs₂ ends, before relaxing and in one cell of its face, in InGaAs₂, InGaAs₂ at 2.2 Å", "AuSn ends, before relaxing and in one cell of its face, in Sn, Au₂ at 1.3 Å, Sn at 2.5 Å", "InGaAs₂'s indices are on its ordered cell's axes, and its (112) is the (110) face of its parent zincblende"], "other_endings": [], "bonding": "shortest distance across 2.55 Å (Au–Ga, the film's atom first); contacts within 1.17 times their covalent radii and 0.7 Å of both atoms' shortest: Au–Ga 2.1 per nm² at 2.55 Å, Sn–As 4.1 per nm² at 2.63–2.65 Å, Au–In 2.1 per nm² at 2.72 Å", "structure": {"cell_A": [[5.839, 0.0, 0.0], [0.0, 8.321, 0.0], [0.0, 0.0, 50.4]], "symbols": "As In Ga As As In Ga As As In Ga As As In Ga As As In Ga As As In Ga As As In Ga As As In Ga As As In Ga As As In Ga As As In Ga As Sn Au Au Sn Sn Au Au Sn Sn Au Au Sn Sn Au Au Sn Sn Au Au Sn Sn Au Au Sn Sn Au Au Sn Sn Au Au Sn", "substrate_atoms": 44, "positions_from_the_learned_potential_A": [[4.31, 1.68, 6.99], [5.43, 3.92, 7.73], [5.42, 8.0, 7.8], [4.08, 6.08, 7.15], [1.47, 7.96, 9.33], [2.94, 1.8, 9.27], [2.93, 5.97, 9.34], [1.48, 3.97, 9.5], [4.37, 5.92, 11.38], [5.82, 8.09, 11.5], [5.82, 3.9, 11.5], [4.33, 1.92, 11.53], [1.46, 3.85, 13.47], [2.92, 6.02, 13.56], [2.92, 1.86, 13.56], [1.46, 8.18, 13.64], [4.38, 1.8, 15.55], [5.84, 3.97, 15.64], [-0.0, 8.13, 15.64], [4.38, 6.13, 15.72], [1.46, 8.08, 17.63], [2.92, 1.92, 17.72], [2.92, 6.08, 17.72], [1.46, 4.09, 17.8], [4.38, 6.03, 19.71], [-0.0, 8.19, 19.8], [5.84, 4.03, 19.8], [4.38, 2.04, 19.88], [1.46, 3.98, 21.79], [2.92, 6.15, 21.88], [2.92, 1.98, 21.88], [1.46, 8.31, 21.96], [4.39, 1.93, 23.85], [0.02, 4.08, 23.99], [0.0, 8.25, 23.97], [4.4, 6.25, 24.01], [1.42, 8.18, 26.02], [2.89, 2.01, 25.96], [2.9, 6.21, 25.95], [1.48, 4.2, 26.17], [4.36, 6.14, 27.93], [0.1, 8.24, 28.33], [0.05, 4.18, 28.23], [4.51, 2.13, 28.01], [5.4, 4.13, 43.41], [3.93, 6.21, 42.2], [1.04, 6.21, 42.2], [2.49, 8.29, 41.03], [5.4, 6.2, 39.77], [3.95, 4.12, 38.54], [1.03, 4.12, 38.54], [2.48, 6.2, 37.24], [5.4, 4.12, 36.08], [4.0, 6.19, 34.74], [1.07, 6.22, 34.86], [2.49, 8.29, 33.55], [5.76, 6.22, 32.31], [4.17, 4.15, 31.48], [1.08, 4.14, 30.55], [2.87, 6.16, 30.08], [5.4, 8.29, 43.41], [3.93, 2.05, 42.2], [1.04, 2.05, 42.2], [2.49, 4.13, 41.03], [5.4, 2.04, 39.77], [3.95, 8.28, 38.54], [1.03, 8.28, 38.54], [2.48, 2.04, 37.24], [5.4, 8.28, 36.08], [4.0, 2.05, 34.74], [1.06, 2.03, 34.85], [2.41, 4.12, 33.55], [5.75, 2.06, 32.29], [4.22, 8.29, 31.39], [1.28, 8.29, 30.78], [2.9, 2.11, 30.09]], "relaxed_positions_A": [[4.31, 1.68, 6.99], [5.43, 3.92, 7.73], [5.42, 8.0, 7.8], [4.08, 6.08, 7.15], [1.47, 7.96, 9.33], [2.94, 1.8, 9.27], [2.93, 5.97, 9.34], [1.48, 3.97, 9.5], [4.37, 5.92, 11.38], [5.82, 8.09, 11.5], [5.82, 3.9, 11.5], [4.33, 1.92, 11.53], [1.46, 3.85, 13.47], [2.92, 6.02, 13.56], [2.92, 1.86, 13.56], [1.46, 8.18, 13.64], [4.38, 1.8, 15.55], [5.84, 3.97, 15.64], [0.0, 8.13, 15.64], [4.38, 6.13, 15.72], [1.46, 8.08, 17.63], [2.92, 1.92, 17.72], [2.92, 6.08, 17.72], [1.46, 4.09, 17.8], [4.38, 6.03, 19.71], [0.0, 8.19, 19.8], [5.84, 4.03, 19.8], [4.38, 2.04, 19.88], [1.46, 3.98, 21.79], [2.92, 6.15, 21.88], [2.92, 1.98, 21.88], [1.46, 8.31, 21.96], [4.4, 1.92, 23.84], [0.03, 4.08, 23.99], [0.02, 8.25, 23.98], [4.42, 6.25, 24.0], [1.45, 8.17, 26.01], [2.92, 2.01, 25.98], [2.93, 6.21, 25.95], [1.5, 4.21, 26.17], [4.38, 6.14, 27.94], [0.14, 8.23, 28.34], [0.07, 4.18, 28.23], [4.54, 2.12, 28.02], [5.36, 4.14, 43.44], [3.89, 6.22, 42.24], [1.0, 6.22, 42.23], [2.44, 8.3, 41.06], [5.36, 6.21, 39.8], [3.9, 4.13, 38.58], [0.98, 4.13, 38.58], [2.44, 6.21, 37.28], [5.36, 4.13, 36.11], [3.97, 6.2, 34.69], [1.03, 6.22, 34.89], [2.46, 8.29, 33.57], [5.71, 6.2, 32.33], [4.14, 4.14, 31.47], [1.07, 4.13, 30.58], [2.82, 6.17, 30.06], [5.36, 8.3, 43.44], [3.89, 2.05, 42.24], [1.0, 2.06, 42.23], [2.44, 4.14, 41.06], [5.36, 2.05, 39.8], [3.9, 8.29, 38.58], [0.98, 8.29, 38.58], [2.44, 2.05, 37.28], [5.36, 8.29, 36.11], [3.98, 2.06, 34.69], [1.03, 2.04, 34.88], [2.39, 4.13, 33.56], [5.71, 2.06, 32.31], [4.18, 8.29, 31.41], [1.24, 8.29, 30.82], [2.86, 2.09, 30.06]], "largest_force_eV_per_A": 0.012}, "notes_on_the_results": {"warnings": ["The Fermi level has reached r²SCAN's own conduction band, whose carriers hold it back, so the barriers are less sure. The edges are read just behind the relaxed atoms."]}, "run_times": ["structure search with the learned potential PET-MAD and D3 (76 atoms): 156 s on 16 vCPUs (Intel Xeon).", "r²SCAN+rVV10 potentials and edges of a bulk crystal in our DFT code (4 atoms): 6 s on 16 vCPUs (AMD EPYC).", "HSE06 band edges of a bulk crystal in our DFT code (4 atoms): 7 s on 16 vCPUs (AMD EPYC).", "r²SCAN+rVV10 relaxation of a slab in our DFT code, 3 runs (32 to 76 atoms): 47 to 302 s each on 16 vCPUs (Intel Xeon).", "r²SCAN+rVV10 single point of a slab in our DFT code, 3 runs (32 to 76 atoms): 25 to 170 s each on 16 vCPUs (AMD EPYC, Intel Xeon)."]}